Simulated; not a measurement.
{"formula": "Fr4CdAs2", "space_group": "R-3m", "property": "effective masses", "method": {"name": "r²SCAN+rVV10 without spin–orbit coupling or phonons, as the bare bands' conductivity masses, averaged over each edge's carriers at 300 K", "program": "The DFT code and BoltzTraP2 26.3.1"}, "notes": ["A carrier's mass is the harmonic mean over directions.", "The distance to the next band is the least at one k-point, among the states within 0.1 eV of the edge.", "Coordinates of k are in the reciprocal axes of the conventional cell.", "The remaining notes are on the crystal's structure and ground state.", "Nearly all the compounds of Fr from which the hull is built are copies of like elements' compounds, so a missing competing phase is likelier than usual."], "caution": "Some of these results are doubtful; see the notes after them.", "values": {"electron_mass_mₑ": 0.23, "electron_masses_by_direction_mₑ": {"in the ab plane": 0.22, "along c": 0.24}, "electron_density_of_states_mass_mₑ": 0.22, "effective_density_of_conduction_states_at_300_K_per_cm3": 2.6e+18, "conduction_bottom_at": "Γ", "distance_to_the_next_conduction_band_eV": 1.5, "hole_mass_mₑ": 1.2, "hole_masses_by_direction_mₑ": {"in the ab plane": 1.1, "along c": 1.2}, "hole_density_of_states_mass_mₑ": 2.3, "effective_density_of_valence_states_at_300_K_per_cm3": 8.6e+19, "valence_top_at": "zone-boundary point k = (0.5, 0, 0.5)", "distance_to_the_next_valence_band_eV": 0.31}, "structure": {"cell": {"a": 6.359, "c": 29.205}, "sites": [["Fr", "6c", 0, 0, 0.2089], ["Fr", "6c", 0, 0, 0.38], ["Cd", "3a", 0, 0, 0], ["As", "6c", 0, 0, 0.0849]], "relaxed_in": "r²SCAN+rVV10", "starting_structure": "a guess, made by putting other elements into another crystal's structure, with its cell estimated from like compounds, by learned potentials and a fit to DFT's volumes"}, "ground_state": {"method": "r²SCAN+rVV10", "program": "dft", "energy_above_hull_meV_per_atom": 0, "magnetic_order": "none"}, "notes_on_the_results": {"notes": ["The gap of these bands, 0.42 eV, is well under HSE06's with spin–orbit coupling, 0.75, so a light band's mass is probably too light.", "The remaining notes are on the crystal's structure and ground state.", "In r²SCAN+rVV10, a gap as narrow as this crystal's is often half the real one, or less."], "on_the_method": {"known_error": "These bands' gap is far from HSE06's, which our tests don't cover, and a light band's mass can then be off by a factor of two or more."}}, "run_times": {"this_property": ["r²SCAN+rVV10 single point with band energies, 2 runs (7 atoms, 108 k-points): 29 s (bands at 28 k-points) and 29 s (bands at 44 k-points) on 4 vCPUs (AMD EPYC).", "r²SCAN+rVV10 single point with band energies, 4 runs (7 atoms, 108 k-points): from 14 s (bands at 170 k-points) to 33 s (bands at 132 k-points) on 16 vCPUs, summing to 86 s.", "BoltzTraP2, band interpolation and Boltzmann transport (7 atoms, 4 bands, 334 irreducible k-points): 11 s on 4 vCPUs (AMD EPYC).", "Together these used 28 vCPU-minutes."]}}